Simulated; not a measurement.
{"material": "P6₃/mmc Mg(0001) on C2/c V₂Se₉(110)", "family": "metals on semiconductors and insulators", "design": {"substrate": "V2Se9", "film": "Mg", "fit": 1}, "method": "One abrupt interface between two stoichiometric slabs in vacuum, at 0 K, with the film strained to the substrate. Indices are on the axes of each space group's standard setting. Each crystal was relaxed beforehand in r²SCAN+rVV10 in VASP. The learned potential PET-MAD ranked its faces and endings, and with D3 chose the arrangement, and but for magnetic metals and some other magnets set the film's thinning and inner displacements and each slab's far face, which DFT holds as they are. r²SCAN+rVV10 in our DFT code (PAW, 480 eV, dipole correction) relaxed up to 6 Å on each side of the interface, and the same atoms of each slab alone, for up to three pairs of endings. The values are those of the pair with the highest work of separation less the cost of its two cuts, which is the potential's less what the bare slabs gain in DFT. Band edges are those of the unstrained bulk crystals in HSE06, plus any spin–orbit shift from r²SCAN in VASP, lined up by the atoms' potentials in each slab's middle, and followed to the interface along any field there.", "check_against_measurements": {"summary": "The barriers were compared with published measurements on 249 pairs, whatever face was measured and with a pair's two barriers related by its measured gap, and were 0.45 eV off for electrons and 0.53 for holes (root mean square), with the largest misses on wide gaps. Their differences between two substrates under one metal beat predicting none, though for electrons only narrowly without the gaps of over 5 eV, but those between two metals on one substrate didn't: they were 0.44 eV off against 0.38, though 70% of those measured at 0.2 eV or more had the right sign. The works were compared with those of 62 pairs, mostly from liquid drops on ceramics or glass and then raised by 28% (the median by which the solid metals' calculated surface energies exceed their liquids' measured surface tensions), and were 0.76 J/m² too high on average, most of all on nitrides, SiC and diamond, and their differences were worse than predicting none (1.04 against 0.54 J/m²). The dipole is unchecked. Where two metals' barriers were calculated to differ by 0.65 eV or more, the measured difference was typically a third of that, so a ranking of metals is the calculation's, and may not hold in real contacts. The 25 electron barriers that were calculated at 0.6 eV or less, with 1.5 eV or more for holes, were 0.5 eV too low on average. About a fifth of the library was added after this comparison: most of its magnets, ordered alloys and semimetals, every crystal of over 24 atoms, and those with Pr, Nd or a noble gas. Eleven electron barriers with those metals, seven of them Cr's, were then 0.77 eV off, or 0.43 without Cr on BN, which was 2.2 eV too low. Three more were stopped unfinished.", "properties": {"electron barrier": {"bar": "missed, with an error in a change of substrate of 0.63 eV, against a bar of 0.40 and 1.31 for predicting no change", "least_change_taken_as_resolved": "0.65 eV"}, "hole barrier": {"bar": "missed, with an error in a change of substrate of 0.80 eV, against a bar of 0.40 and 1.71 for predicting no change", "least_change_taken_as_resolved": "0.8 eV"}}, "failed": {"a barrier's change between two metals on one substrate": "an error of 0.44 eV, against a bar of 0.40 and 0.38 for predicting no change", "work of separation": "an error in a change of 1.04 J/m², against a bar of 0.45 and 0.54 for predicting no change"}}, "known_limit": "Against measurements of liquid metals on crystals with a gap, this method's works of separation did worse than predicting no change. They are those of ideal, clean faces, and can be many times the measured ones, above all on diamond, SiC and nitrides.", "warnings": ["Nothing tests how far the two crystals would react in time, or whether this interface could be grown. Other faces, endings or oxygen contents can give very different values."], "caution": "Some of these results are doubtful; see the notes after them.", "substrate": {"formula": "V2Se9", "space_group": "C2/c", "lattice_lengths_A": [10.542, 12.554, 8.15], "face": "(110)", "cells_in_the_ending": 1, "outer_planes_before_relaxing": "Se, Se at 0.7 Å, VSe at 1.1 Å, Se₄ at 2.4 Å (the cut goes through a plane of Se₂, and leaves it partly filled, with Se)", "on_the_relaxed_bare_face": "each element's outermost atom lies at a depth of 0.0 Å for Se and 1.7 Å for V", "hse06_gap_eV": 1.53, "r2scan_rvv10_gap_without_spin_orbit_coupling_eV": 0.8, "spin_orbit_coupling_included": true, "bare_ionisation_energy_eV": 5.75, "bare_electron_affinity_eV": 4.22}, "film": {"formula": "Mg", "space_group": "P6_3/mmc", "lattice_lengths_A": [3.142, 3.142, 5.236], "face": "(0001)", "cells_in_the_ending": 1, "outer_planes_before_relaxing": "Mg, Mg at 2.6 Å", "note": "The lattice lengths are the unstrained crystal's, and the bare levels the strained film's.", "bare_work_function_eV": 3.82}, "fit": "8 cells of Mg(0001) on 1 of V₂Se₉(110), with [1-540] along [001], in 66.6 Å² and 106 atoms; the film is strained by +2.6% and −5.0% in the plane and +0.5% along its normal", "values": {"electron_barrier_eV": 0.56, "hole_barrier_eV": 0.97, "work_of_separation_J_per_m2": 1.41, "shortest_distance_across_A": 2.52, "interface_dipole_eV": -0.96}, "standard_errors": {}, "definitions": {"electron_barrier_eV": "The substrate's conduction edge less the Fermi level.", "hole_barrier_eV": "The Fermi level less the substrate's valence edge.", "work_of_separation_J_per_m2": "The energy to part the interface into two relaxed slabs, with the film still strained.", "shortest_distance_across_A": "The shortest distance between an atom of the substrate and one of the film.", "interface_dipole_eV": "How far joining raises the film's levels against the substrate's, from where a common vacuum level puts them."}, "search": ["the learned potential PET-MAD, with D3's dispersion, relaxed 32 placings, and has a work of separation of 1.54 J/m² for this one", "V₂Se₉ ends, before relaxing and in one cell of its face, in Se, Se at 0.7 Å, VSe at 1.1 Å, Se₄ at 2.4 Å (the cut goes through a plane of Se₂, and leaves it partly filled, with Se)", "Mg ends, before relaxing and in one cell of its face, in Mg, Mg at 2.6 Å"], "other_endings": [], "bonding": "shortest distance across 2.52 Å (Mg–Se, the film's atom first); contacts within 1.17 times their covalent radii and 0.7 Å of both atoms' shortest: Mg–Se 19.5 per nm² at 2.52–2.88 Å, Mg–V 4.5 per nm² at 3.06–3.13 Å", "structure": {"cell_A": [[8.15, 0.0, 0.0], [-0.555, 8.178, 0.0], [0.0, 0.0, 50.4]], "symbols": "Se Se V Se Se Se Se Se V Se Se Se Se V Se Se Se Se Se V Se Se Se Se V Se Se Se Se Se V Se Se Se Se V Se Se Se Se Se V Se Se Se Se V Se Se Se Se Se V Se Se Se Se V Se Se Se Se Se V Se Se Mg Mg Mg Mg Mg Mg Mg Mg Mg Mg Mg Mg Mg Mg Mg Mg Mg Mg Mg Mg Mg Mg Mg Mg Mg Mg Mg Mg Mg Mg Mg Mg Mg Mg Mg Mg Mg Mg Mg Mg", "substrate_atoms": 66, "positions_from_the_learned_potential_A": [[5.01, 5.8, 7.25], [3.11, 3.16, 8.09], [5.43, 4.1, 8.91], [7.03, 5.81, 8.36], [1.71, 4.21, 9.67], [5.54, 1.68, 9.24], [2.64, 7.87, 9.83], [1.18, 0.81, 9.8], [3.16, 2.19, 10.43], [7.37, 3.02, 10.06], [4.41, 4.62, 10.87], [0.35, 6.11, 11.93], [6.15, 7.09, 11.94], [2.14, 0.2, 12.04], [4.25, 1.51, 12.58], [2.25, 2.63, 12.74], [7.84, 0.73, 12.89], [2.79, 6.32, 12.89], [6.31, 4.3, 14.06], [7.31, 6.61, 14.16], [1.61, 7.54, 14.53], [0.14, 4.53, 15.21], [5.24, 7.46, 15.31], [3.77, 4.44, 15.99], [6.21, 5.37, 16.35], [7.22, 7.68, 16.46], [2.58, 5.66, 17.62], [6.24, 3.07, 17.63], [3.7, 1.15, 17.83], [1.72, 2.32, 17.85], [3.79, 3.6, 18.48], [7.42, 4.9, 18.53], [5.0, 5.89, 18.59], [0.93, 7.55, 19.97], [7.21, 0.36, 20.03], [2.69, 1.66, 20.08], [4.77, 2.94, 20.71], [2.79, 4.11, 20.73], [0.25, 2.19, 20.94], [3.35, 7.78, 20.94], [6.86, 5.75, 22.11], [-0.28, 8.07, 22.21], [2.72, 0.82, 22.57], [0.69, 5.98, 23.26], [6.35, 0.74, 23.35], [4.32, 5.9, 24.04], [6.77, 6.83, 24.4], [0.18, 0.96, 24.5], [3.15, 7.23, 25.57], [6.71, 4.51, 25.68], [3.97, 2.74, 25.79], [2.05, 3.97, 25.99], [4.26, 5.14, 26.48], [-0.26, 6.3, 26.64], [5.6, 7.34, 26.6], [2.15, 0.89, 28.17], [7.39, 1.86, 28.51], [3.12, 3.27, 28.12], [5.18, 4.47, 28.74], [3.25, 5.72, 28.7], [0.6, 3.65, 29.22], [4.5, 1.17, 28.52], [6.78, 7.61, 30.83], [0.91, 1.36, 30.3], [2.97, 3.06, 31.12], [2.13, 7.75, 31.31], [2.02, 1.71, 43.15], [1.84, 8.12, 40.53], [2.01, 1.71, 37.92], [1.8, 8.04, 35.47], [2.22, 1.53, 33.03], [0.65, 6.82, 43.15], [1.03, 5.05, 40.53], [0.65, 6.82, 37.92], [1.01, 5.01, 35.1], [0.34, 6.84, 32.83], [-0.16, 3.76, 43.15], [0.22, 1.99, 40.53], [-0.16, 3.76, 37.92], [0.26, 2.01, 35.39], [0.09, 3.78, 32.04], [7.18, 0.69, 43.15], [7.0, 7.1, 40.53], [7.18, 0.69, 37.92], [6.96, 7.16, 35.4], [7.28, 1.14, 32.81], [5.81, 5.8, 43.15], [6.19, 4.03, 40.53], [5.81, 5.8, 37.92], [6.25, 4.05, 35.35], [5.72, 6.1, 32.79], [5.0, 2.73, 43.15], [5.38, 0.96, 40.53], [5.0, 2.73, 37.92], [5.25, 0.93, 35.02], [5.08, 3.18, 32.75], [3.64, 7.85, 43.15], [4.01, 6.08, 40.53], [3.63, 7.85, 37.92], [3.99, 6.03, 35.28], [4.96, 0.72, 30.97], [2.83, 4.78, 43.15], [3.2, 3.01, 40.53], [2.82, 4.78, 37.92], [3.23, 3.03, 35.41], [2.83, 5.35, 32.46]], "relaxed_positions_A": [[5.01, 5.8, 7.25], [3.11, 3.16, 8.09], [5.43, 4.1, 8.91], [7.03, 5.81, 8.36], [1.71, 4.21, 9.67], [5.54, 1.68, 9.24], [2.64, 7.87, 9.83], [1.18, 0.81, 9.8], [3.16, 2.19, 10.43], [7.37, 3.02, 10.06], [4.41, 4.62, 10.87], [0.35, 6.11, 11.93], [6.15, 7.09, 11.94], [2.14, 0.2, 12.04], [4.25, 1.51, 12.58], [2.25, 2.63, 12.74], [7.84, 0.73, 12.89], [2.79, 6.32, 12.89], [6.31, 4.3, 14.06], [7.31, 6.61, 14.16], [1.61, 7.54, 14.53], [0.14, 4.53, 15.21], [5.24, 7.46, 15.31], [3.77, 4.44, 15.99], [6.21, 5.37, 16.35], [7.22, 7.68, 16.46], [2.58, 5.66, 17.62], [6.24, 3.07, 17.63], [3.7, 1.15, 17.83], [1.72, 2.32, 17.85], [3.79, 3.6, 18.48], [7.42, 4.9, 18.53], [5.0, 5.89, 18.59], [0.93, 7.55, 19.97], [7.21, 0.36, 20.03], [2.69, 1.66, 20.08], [4.77, 2.94, 20.71], [2.79, 4.11, 20.73], [0.25, 2.19, 20.94], [3.35, 7.78, 20.94], [6.86, 5.75, 22.11], [-0.28, 8.07, 22.21], [2.72, 0.82, 22.57], [0.69, 5.98, 23.26], [6.35, 0.74, 23.35], [4.32, 5.9, 24.04], [6.77, 6.83, 24.4], [0.18, 0.96, 24.5], [3.18, 7.23, 25.6], [6.74, 4.51, 25.69], [3.99, 2.75, 25.84], [2.07, 3.98, 25.99], [4.28, 5.15, 26.5], [-0.2, 6.32, 26.6], [5.61, 7.36, 26.6], [2.12, 0.89, 28.15], [7.4, 1.88, 28.43], [3.12, 3.27, 28.16], [5.2, 4.47, 28.78], [3.26, 5.74, 28.69], [0.57, 3.66, 29.21], [4.5, 1.19, 28.53], [6.83, 7.61, 30.8], [0.9, 1.37, 30.27], [2.95, 3.11, 31.11], [2.16, 7.78, 31.35], [1.96, 1.63, 43.26], [1.79, 8.04, 40.64], [1.96, 1.63, 38.03], [1.79, 8.01, 35.52], [2.2, 1.55, 33.04], [0.6, 6.74, 43.26], [0.98, 4.97, 40.64], [0.6, 6.74, 38.03], [0.99, 4.97, 35.1], [0.34, 6.86, 32.85], [-0.21, 3.67, 43.26], [0.17, 1.9, 40.64], [-0.22, 3.67, 38.03], [0.24, 1.97, 35.46], [0.06, 3.8, 32.05], [7.13, 0.6, 43.26], [6.95, 7.01, 40.64], [7.12, 0.61, 38.03], [6.95, 7.12, 35.47], [7.28, 1.14, 32.83], [5.76, 5.72, 43.26], [6.14, 3.95, 40.64], [5.76, 5.72, 38.03], [6.23, 4.01, 35.42], [5.72, 6.12, 32.83], [4.95, 2.65, 43.26], [5.33, 0.88, 40.64], [4.95, 2.65, 38.03], [5.24, 0.89, 35.01], [5.06, 3.17, 32.79], [3.59, 7.76, 43.26], [3.96, 5.99, 40.64], [3.58, 7.76, 38.03], [3.97, 5.99, 35.36], [5.0, 0.71, 30.97], [2.77, 4.69, 43.26], [3.15, 2.92, 40.64], [2.77, 4.69, 38.03], [3.21, 2.97, 35.51], [2.81, 5.37, 32.5]], "largest_force_eV_per_A": 0.029}, "notes_on_the_results": {"warnings": ["The slab of V₂Se₉ carries a field, by which its levels are put 0.30 eV lower at the interface than in its middle. The values are less sure for that.", "Alone, the slab of V₂Se₉ has states deep in its gap, as a face that isn't fully reconstructed does. Its bare levels, the dipole and the work may therefore be far from a real surface's, and so may the line-up where the crystals hardly bond.", "The joined cell has rearranged, moving an atom of Mg in Mg by 2.3 Å, and another search could end elsewhere.", "The crystals have begun to react or mix, and the values include that. These atoms have lost at least half of their shortest bonds to their own crystal, and are bonded to the other: 2 Se of V₂Se₉ (from Se to Mg) and 1 Mg of Mg (from Mg to Se)."]}, "run_times": ["structure search with the learned potential PET-MAD and D3 (106 atoms): 187 s on 16 vCPUs (Intel Xeon).", "r²SCAN+rVV10 potentials and edges of a bulk crystal in our DFT code (22 atoms): 25 s on 16 vCPUs (Intel Xeon).", "HSE06 band edges of a bulk crystal in our DFT code (22 atoms): 12 s on 60 vCPUs (AMD EPYC).", "r²SCAN+rVV10 relaxation of a slab in our DFT code, 3 runs (40 to 106 atoms): 30 to 193 s each on 16 vCPUs (AMD EPYC, Intel Xeon).", "r²SCAN+rVV10 single point of a slab in our DFT code, 3 runs (40 to 106 atoms): 34 to 218 s each on 16 vCPUs (AMD EPYC, Intel Xeon)."]}